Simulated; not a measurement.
{"series": "The 180° wall on (100), with the tetragonal pattern kept and the polar layers in register, moving so that each oxygen stays within its own tetrahedron of cations, with a vacancy of O, with a charge of +2, at (0.25, 0.25, 0.25) of the non-polar parent's cell, in a supercell of 192 sites", "what_changes": "the crystal", "about": "These values are gathered from the members' own records, and the series may have further members that aren't given here. A pair of members is compared in the methods that have both. The methods disagree on it if two put it in opposite orders, each by more than any stated margin, and it's otherwise too close to tell if one is within that margin. Signs are counted likewise. A percentage is null where the mean size is within the margin. Agreement between methods doesn't show that they're right.", "quantities": [{"quantity": "the defect's binding energy to the wall, in eV", "methods_and_checks": ["Plane-wave PAW DFT at 0 K in the DFT code. The structures are r²SCAN+rVV10's, and the other methods are single points on those, scaled to their own lattices. No measured binding energy was found. In cells of 1.5 to 2.25 times the area, those of 54 cases in wurtzites changed on average by 7% of their mean size (one more took another form), three in PbTiO₃ by 27% and nine in HfO₂ by 23%."], "members": [{"member": "HfO₂", "note": "A free wall's step shifts one domain by 0.7 Å against the other. The fixed cell hinders that, which favours places midway through a step. The clean barrier in this cell is 12% below that of the same wall in its narrowest cell, for equal areas.", "r²SCAN+rVV10": 0.304, "r²SCAN": 0.287, "PBEsol": 0.274, "LDA": 0.293, "HSE06": 0.29}, {"member": "Hf₀.₅Zr₀.₅O₂ (ordered, in planes that alternate along c)", "note": "The potential steps by 0.03 V at the wall, and the periodic cell distorts that, which can move this charged defect's energies by about 0.03 eV. From 1 of its places all or part of the flat wall leant or moved, as it relaxed or in the search for lower forms. A free wall's step shifts one domain by 0.6 Å against the other. The fixed cell hinders that, which favours places midway through a step. The clean barrier in this cell is 11% below that of the same wall in its narrowest cell, for equal areas.", "r²SCAN+rVV10": 0.549, "r²SCAN": 0.534, "PBEsol": 0.48, "LDA": 0.49, "HSE06": 0.495}], "agreement": {"margin": 0.02, "all methods": {"on_each_member's_sign": {"agree": 2, "disagree": 0}, "on_each_pair's_order": {"agree": 1, "disagree": 0}}, "r²SCAN against r²SCAN+rVV10": {"on_each_member's_sign": {"agree": 2, "disagree": 0}, "on_each_pair's_order": {"agree": 1, "disagree": 0}, "mean_difference": -0.016, "mean_absolute_difference_as_percent_of_the_mean_size": 3.8, "mean_absolute_difference_in_changes_between_members_as_percent_of_their_mean_size": 0.8}, "PBEsol against r²SCAN+rVV10": {"on_each_member's_sign": {"agree": 2, "disagree": 0}, "on_each_pair's_order": {"agree": 1, "disagree": 0}, "mean_difference": -0.0495, "mean_absolute_difference_as_percent_of_the_mean_size": 11.6, "mean_absolute_difference_in_changes_between_members_as_percent_of_their_mean_size": 15.9}, "LDA against r²SCAN+rVV10": {"on_each_member's_sign": {"agree": 2, "disagree": 0}, "on_each_pair's_order": {"agree": 1, "disagree": 0}, "mean_difference": -0.035, "mean_absolute_difference_as_percent_of_the_mean_size": 8.2, "mean_absolute_difference_in_changes_between_members_as_percent_of_their_mean_size": 19.6}, "HSE06 against r²SCAN+rVV10": {"on_each_member's_sign": {"agree": 2, "disagree": 0}, "on_each_pair's_order": {"agree": 1, "disagree": 0}, "mean_difference": -0.034, "mean_absolute_difference_as_percent_of_the_mean_size": 8.0, "mean_absolute_difference_in_changes_between_members_as_percent_of_their_mean_size": 16.3}}}, {"quantity": "the highest climb to pass the defect, in the harder direction, less the clean wall's barrier, in eV", "methods_and_checks": ["Plane-wave PAW DFT at 0 K in the DFT code. The structures are r²SCAN+rVV10's, and the other methods are single points on those, scaled to their own lattices. These barriers are for a periodic cell, and none has been checked against a measurement. In AlN eight defects' effects on one changed by 100% of their mean size, on average, in a cell of twice the area."], "members": [{"member": "HfO₂", "note": "A free wall's step shifts one domain by 0.7 Å against the other. The fixed cell hinders that, which favours places midway through a step. The clean barrier in this cell is 12% below that of the same wall in its narrowest cell, for equal areas.", "r²SCAN+rVV10": 0.321, "r²SCAN": 0.306, "PBEsol": 0.288, "LDA": 0.301, "HSE06": 0.307}, {"member": "Hf₀.₅Zr₀.₅O₂ (ordered, in planes that alternate along c)", "note": "The potential steps by 0.03 V at the wall, and the periodic cell distorts that, which can move this charged defect's energies by about 0.03 eV. From 1 of its places all or part of the flat wall leant or moved, as it relaxed or in the search for lower forms. A free wall's step shifts one domain by 0.6 Å against the other. The fixed cell hinders that, which favours places midway through a step. The clean barrier in this cell is 11% below that of the same wall in its narrowest cell, for equal areas.", "r²SCAN+rVV10": 0.587, "r²SCAN": 0.579, "PBEsol": 0.531, "LDA": 0.56, "HSE06": 0.542}], "agreement": {"margin": 0.02, "all methods": {"on_each_member's_sign": {"agree": 2, "disagree": 0}, "on_each_pair's_order": {"agree": 1, "disagree": 0}}, "r²SCAN against r²SCAN+rVV10": {"on_each_member's_sign": {"agree": 2, "disagree": 0}, "on_each_pair's_order": {"agree": 1, "disagree": 0}, "mean_difference": -0.0115, "mean_absolute_difference_as_percent_of_the_mean_size": 2.5, "mean_absolute_difference_in_changes_between_members_as_percent_of_their_mean_size": 2.6}, "PBEsol against r²SCAN+rVV10": {"on_each_member's_sign": {"agree": 2, "disagree": 0}, "on_each_pair's_order": {"agree": 1, "disagree": 0}, "mean_difference": -0.0445, "mean_absolute_difference_as_percent_of_the_mean_size": 9.8, "mean_absolute_difference_in_changes_between_members_as_percent_of_their_mean_size": 8.6}, "LDA against r²SCAN+rVV10": {"on_each_member's_sign": {"agree": 2, "disagree": 0}, "on_each_pair's_order": {"agree": 1, "disagree": 0}, "mean_difference": -0.0235, "mean_absolute_difference_as_percent_of_the_mean_size": 5.2, "mean_absolute_difference_in_changes_between_members_as_percent_of_their_mean_size": 2.6}, "HSE06 against r²SCAN+rVV10": {"on_each_member's_sign": {"agree": 2, "disagree": 0}, "on_each_pair's_order": {"agree": 1, "disagree": 0}, "mean_difference": -0.0295, "mean_absolute_difference_as_percent_of_the_mean_size": 6.5, "mean_absolute_difference_in_changes_between_members_as_percent_of_their_mean_size": 11.7}}}]}